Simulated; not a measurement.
{"series": "Defects on a site of O in quartz-type GeO2, at the charge -1", "what_changes": "the guest", "about": "These values are gathered from the members' own records, and the series may have further members that aren't given here. A pair of members is compared in the methods that have both. The methods disagree on it if two put it in opposite orders, each by more than any stated margin, and it's otherwise too close to tell if one is within that margin. Signs are counted likewise. A percentage is null where the mean size is within the margin. Agreement between methods doesn't show that they're right.", "quantities": [{"quantity": "the relaxation volume with the Fermi level tied to the valence band's edge, in Å³", "methods_and_checks": ["Plane-wave PAW DFT, from supercells' stresses, with each method on its own lattice. Against measurements, and as a share of their mean size, HSE06 missed the volumes of 12 dopants in Si, Ge, GaAs and diamond by 20% on average, the pressure shifts of 16 levels in Si, Ge, GaAs and InP by 19%, and the traceless dipoles of 6 defects in Si and diamond by 26%, with every clear sign right. Most of those levels' shifts are largely the band's own. No other host was checked, and so no oxide or nitride."], "members": [{"member": "F on a site of O", "HSE06": 0.6, "DD-r²SCAN": 1.1, "r²SCAN": 2.0}, {"member": "N on a site of O", "HSE06": 2.1, "DD-r²SCAN": 1.7, "r²SCAN": 1.7}], "agreement": {"margin": 0.7, "all methods": {"on_each_member's_sign": {"agree": 1, "disagree": 0, "too_close_to_tell": 1}, "on_each_pair's_order": {"agree": 0, "disagree": 0, "too_close_to_tell": 1}}, "DD-r²SCAN against HSE06": {"on_each_member's_sign": {"agree": 1, "disagree": 0, "too_close_to_tell": 1}, "on_each_pair's_order": {"agree": 0, "disagree": 0, "too_close_to_tell": 1}, "mean_difference": 0.05, "mean_absolute_difference_as_percent_of_the_mean_size": 33.3, "mean_absolute_difference_in_changes_between_members_as_percent_of_their_mean_size": 60.0}, "r²SCAN against HSE06": {"on_each_member's_sign": {"agree": 1, "disagree": 0, "too_close_to_tell": 1}, "on_each_pair's_order": {"agree": 0, "disagree": 0, "too_close_to_tell": 1}, "mean_difference": 0.5, "mean_absolute_difference_as_percent_of_the_mean_size": 66.7, "mean_absolute_difference_in_changes_between_members_as_percent_of_their_mean_size": 120.0}}}]}